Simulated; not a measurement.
{"series": "Pairs of Y on a site of Ge with a defect on a site of O in quartz-type GeO2, at the charge +1", "what_changes": "the partner", "about": "These values are gathered from the members' own records, and the series may have further members that aren't given here. A pair of members is compared in the methods that have both. The methods disagree on it if two put it in opposite orders, each by more than any stated margin, and it's otherwise too close to tell if one is within that margin. Signs are counted likewise. A percentage is null where the mean size is within the margin. Agreement between methods doesn't show that they're right.", "quantities": [{"quantity": "the relaxation volume with the Fermi level tied to the conduction band's edge, in Å³", "methods_and_checks": ["Plane-wave PAW DFT, from supercells' stresses, with each method on its own lattice. Against measurements, and as a share of their mean size, HSE06 missed the volumes of 12 dopants in Si, Ge, GaAs and diamond by 20% on average, the pressure shifts of 16 levels in Si, Ge, GaAs and InP by 19%, and the traceless dipoles of 6 defects in Si and diamond by 26%, with every clear sign right. Most of those levels' shifts are largely the band's own. No other host was checked, and so no oxide or nitride."], "members": [{"member": "F on a site of O", "HSE06": 22.8, "DD-r²SCAN": 20.2, "r²SCAN": 15.5}, {"member": "a vacancy of O", "HSE06": 13.1, "DD-r²SCAN": 7.3, "r²SCAN": 3.7}], "agreement": {"margin": 0.7, "all methods": {"on_each_member's_sign": {"agree": 2, "disagree": 0}, "on_each_pair's_order": {"agree": 1, "disagree": 0}}, "DD-r²SCAN against HSE06": {"on_each_member's_sign": {"agree": 2, "disagree": 0}, "on_each_pair's_order": {"agree": 1, "disagree": 0}, "mean_difference": -4.2, "mean_absolute_difference_as_percent_of_the_mean_size": 23.4, "mean_absolute_difference_in_changes_between_members_as_percent_of_their_mean_size": 33.0}, "r²SCAN against HSE06": {"on_each_member's_sign": {"agree": 2, "disagree": 0}, "on_each_pair's_order": {"agree": 1, "disagree": 0}, "mean_difference": -8.35, "mean_absolute_difference_as_percent_of_the_mean_size": 46.5, "mean_absolute_difference_in_changes_between_members_as_percent_of_their_mean_size": 21.6}}}]}